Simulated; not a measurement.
{"formula": "VNiPt4", "space_group": "Cmmm", "property": "orbital make-up of the electronic states", "method": {"name": "r²SCAN, with Löwdin's projections of the states", "program": "our DFT code", "known_error": "In our tests on 61 crystals, our DFT code and VASP agreed within 0.05 eV on a centre and 1 point on a share nine times in ten, but another choice of orbitals often changes a share by 10 to 60% of itself, and typically moves a centre by 0.1 eV, or by 0.3 for an early metal's d and 0.7 for a metal's p."}, "notes": ["Our DFT code projects the states on free atoms' orbitals, made orthogonal by Löwdin's method, and our own script averages over energy, so counts and shares are approximate.", "A shell's centre is the mean energy of the middle 80% of its filled states, over all its element's atoms, and its marks are the means around their 10% and 90% points. Its count includes its share of the bonds, so a formally empty shell has one too.", "Energies are from the Fermi level, and states are counted down to −12 eV, or −17 for V 3d. A shell may have gaps between its marks, so its centre is a mean and needn't be a level. Weight in a distant band can pull a mark far out, and the centre too.", "Densities of states are of both spins, and are converged to about 5%, except beside narrow peaks and in dips. Those at the Fermi level are averaged over about 0.1 eV, so beside a steep edge they take in its tail.", "The rest of the states lies in shells that aren't named, such as most elements' outer s, or in no orbital, as between the atoms. Most metals' empty p shells aren't projected on, so their neighbours' counts and shares take in part of that weight.", "These states are calculated without spin–orbit coupling, which would split Pt 5d.", "The remaining notes are on the crystal's structure and ground state.", "r²SCAN can give a metal moments that are too large, or that the real one lacks, and can choose the wrong order."], "values": {"filled_shells": {"V 3d": {"electrons_per_atom": 3.8, "centre_eV": -2.98, "lower_mark_eV": -5.8, "upper_mark_eV": -0.5}, "Ni 3d": {"electrons_per_atom": 8.7, "centre_eV": -2.21, "lower_mark_eV": -4.6, "upper_mark_eV": -0.7}, "Pt 5d": {"electrons_per_atom": 8.9, "centre_eV": -3.86, "lower_mark_eV": -6.3, "upper_mark_eV": -1.3}}, "states_at_the_fermi_level_per_eV_per_atom": 0.9, "mean_states_per_eV_per_atom_in_ranges_from_the_fermi_level": {"−1.5 to 0 eV": 0.95, "−0.3 to 0 eV": 0.78, "0 to 0.3 eV": 0.88, "0 to 1.5 eV": 1.06}, "shares_at_the_fermi_level_percent": {"Pt 5d": 43, "Ni 3d": 28, "V 3d": 21, "the rest": 8}, "states_at_the_fermi_level_per_eV_per_atom_of_its_element": {"V 3d": 1.14, "Ni 3d": 1.5, "Pt 5d": 0.58}}, "structure": {"cell": {"a": 3.854, "b": 11.361, "c": 3.867}, "sites": [["V", "2a", 0, 0, 0], ["Ni", "2c", 0.5, 0, 0.5], ["Pt", "4i", 0, 0.3481, 0], ["Pt", "4j", 0, 0.1571, 0.5]], "relaxed_in": "r²SCAN", "starting_structure": "a guess, made by putting other elements into another crystal's structure, and relaxing or resizing it with learned potentials"}, "ground_state": {"method": "r²SCAN", "program": "our DFT code", "energy_above_hull_meV_per_atom": 0, "magnetic_order": "ferromagnetic"}, "notes_on_the_results": {"notes": ["Within 1.5 eV of the Fermi level the density of states, per eV and atom and averaged over about 0.1 eV, is highest (1.58) at the lower end of that range. Within 1.5 eV of the Fermi level it is lowest (0.45) at the upper end of that range."]}, "run_times": {"this_property": ["Our DFT code, r²SCAN single point with density of states (6 atoms, 900 k-points, 5,508-point k-mesh for the density of states, spin-polarised): 68 s on 16 vCPUs (AMD EPYC)."]}}